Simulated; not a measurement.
{"formula": "Gd4TiO4Te4", "space_group": "C2/m", "property": "band gap", "method": {"name": "HSE06, without phonons or spin–orbit coupling", "program": "dft", "known_error": "In our tests on 27 semiconductors to which it gave under 1 eV, HSE06 missed the measured gap by 0.2 eV on average."}, "notes": ["Whether the gap is direct is judged in the zone of the magnetic cell, which is twice as large as the crystal's primitive cell and folds its bands.", "Spin–orbit coupling, which is left out, may narrow or close this gap.", "In our tests on 257 tellurides, it took 0.2 eV off the gap in the median, and up to 0.6.", "HSE06 with spin–orbit coupling isn't set up here for magnets.", "The remaining notes are on the crystal's structure and ground state.", "r²SCAN can choose the wrong magnetic order in a metal."], "caution": "The crystal's structure or ground state is in some doubt; see the notes after the results.", "values": {"band_gap_eV": 0.07, "gap_type": "indirect", "least_direct_gap_eV": 0.22, "band_gap_with_spin_orbit_eV": null}, "structure": {"cell": {"a": 16.828, "b": 3.891, "c": 9.935, "beta": 118.4}, "sites": [["Gd", "4i", 0.2173, 0, 0.3294], ["Gd", "4i", 0.4652, 0, 0.6668], ["Ti", "2a", 0, 0, 0], ["O", "4i", 0.0555, 0, 0.2212], ["O", "4i", 0.3151, 0, 0.5888], ["Te", "4i", 0.1183, 0, 0.6398], ["Te", "4i", 0.3738, 0, 0.9892]], "relaxed_in": "r²SCAN", "starting_structure": "a guess, made by putting other elements into another crystal's structure, and relaxing or resizing it with learned potentials"}, "ground_state": {"method": "r²SCAN", "program": "dft", "energy_above_hull_meV_per_atom": 0, "band_gap_eV": 0.0, "band_gap_with_spin_orbit_eV": 0.0, "magnetic_order": "antiferromagnetic", "kind_of_order_is_decided_in_this_method": false}, "notes_on_the_results": {"notes": ["The remaining notes are on the crystal's structure and ground state.", "The magnetic order is undecided, since the lowest states are too close to rank with confidence.", "The ground state's bands, in r²SCAN, touch or overlap only slightly, and that functional can close a real gap."]}, "run_times": {"this_property": ["HSE06 single point with band energies, 5 runs (26 atoms, 24 k-points, spin-polarised): from 3.1 min to 3.6 min (both of those: bands at 15 k-points) on 32 vCPUs (Intel Xeon), summing to 17 min.", "PBEsol+U single point, 2 runs (26 atoms, 8 k-points, spin-polarised): 55 to 61 s each on 4 vCPUs (Intel Xeon).", "PBEsol+U search for the lowest filling of the orbitals (26 atoms, 8 k-points, spin-polarised, light settings): 7.9 min on 16 vCPUs (Intel Xeon).", "Together these used 11 vCPU-hours."]}}